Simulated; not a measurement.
{"material": "Pm-3m LaMg(100) on P2₁/c HfO₂(111)", "family": "metals on semiconductors and insulators", "design": {"substrate": "HfO2", "film": "LaMg", "fit": 1}, "method": "One abrupt interface between two stoichiometric slabs in vacuum, at 0 K, with the film strained to the substrate. Indices are on the axes of each space group's standard setting. Each crystal was relaxed beforehand in r²SCAN+rVV10 in VASP. The learned potential PET-MAD ranked its faces and endings, and with D3 chose the arrangement, and but for magnetic metals and some other magnets set the film's thinning and inner displacements and each slab's far face, which DFT holds as they are. r²SCAN+rVV10 in our DFT code (PAW, 480 eV, dipole correction) relaxed up to 6 Å on each side of the interface, and the same atoms of each slab alone, for up to three pairs of endings. The values are those of the pair with the highest work of separation less the cost of its two cuts, which is the potential's less what the bare slabs gain in DFT. Band edges are those of the unstrained bulk crystals in HSE06, plus any spin–orbit shift from r²SCAN in VASP, lined up by the atoms' potentials in each slab's middle, and followed to the interface along any field there.", "check_against_measurements": {"summary": "The barriers were compared with published measurements on 249 pairs, whatever face was measured and with a pair's two barriers related by its measured gap, and were 0.45 eV off for electrons and 0.53 for holes (root mean square), with the largest misses on wide gaps. Their differences between two substrates under one metal beat predicting none, though for electrons only narrowly without the gaps of over 5 eV, but those between two metals on one substrate didn't: they were 0.44 eV off against 0.38, though 70% of those measured at 0.2 eV or more had the right sign. The works were compared with those of 62 pairs, mostly from liquid drops on ceramics or glass and then raised by 28% (the median by which the solid metals' calculated surface energies exceed their liquids' measured surface tensions), and were 0.76 J/m² too high on average, most of all on nitrides, SiC and diamond, and their differences were worse than predicting none (1.04 against 0.54 J/m²). The dipole is unchecked. Where two metals' barriers were calculated to differ by 0.65 eV or more, the measured difference was typically a third of that, so a ranking of metals is the calculation's, and may not hold in real contacts. The 25 electron barriers that were calculated at 0.6 eV or less, with 1.5 eV or more for holes, were 0.5 eV too low on average. About a fifth of the library was added after this comparison: most of its magnets, ordered alloys and semimetals, every crystal of over 24 atoms, and those with Pr, Nd or a noble gas. Eleven electron barriers with those metals, seven of them Cr's, were then 0.77 eV off, or 0.43 without Cr on BN, which was 2.2 eV too low. Three more were stopped unfinished.", "properties": {"electron barrier": {"bar": "missed, with an error in a change of substrate of 0.63 eV, against a bar of 0.40 and 1.31 for predicting no change", "least_change_taken_as_resolved": "0.65 eV"}, "hole barrier": {"bar": "missed, with an error in a change of substrate of 0.80 eV, against a bar of 0.40 and 1.71 for predicting no change", "least_change_taken_as_resolved": "0.8 eV"}}, "failed": {"a barrier's change between two metals on one substrate": "an error of 0.44 eV, against a bar of 0.40 and 0.38 for predicting no change", "work of separation": "an error in a change of 1.04 J/m², against a bar of 0.45 and 0.54 for predicting no change"}}, "known_limit": "Against measurements of liquid metals on crystals with a gap, this method's works of separation did worse than predicting no change. They are those of ideal, clean faces, and can be many times the measured ones, above all on diamond, SiC and nitrides.", "warnings": ["Nothing tests how far the two crystals would react in time, or whether this interface could be grown. Other faces, endings or oxygen contents can give very different values."], "substrate": {"formula": "HfO2", "space_group": "P2_1/c", "lattice_lengths_A": [5.093, 5.17, 5.267], "face": "(111)", "cells_in_the_ending": 1, "outer_planes_before_relaxing": "O₂, O₂ at 0.6 Å, Hf₃ at 1.1 Å, Hf at 1.3 Å", "on_the_relaxed_bare_face": "each element's outermost atom lies at a depth of 0.0 Å for O and 0.9 Å for Hf", "hse06_gap_eV": 5.67, "r2scan_rvv10_gap_without_spin_orbit_coupling_eV": 4.57, "spin_orbit_coupling_included": true, "bare_ionisation_energy_eV": 8.06, "bare_electron_affinity_eV": 2.4}, "film": {"formula": "LaMg", "space_group": "Pm-3m", "lattice_lengths_A": [3.963, 3.963, 3.963], "face": "(100)", "cells_in_the_ending": 1, "outer_planes_before_relaxing": "La, Mg at 2.0 Å", "on_the_relaxed_bare_face": "each element's outermost atom lies at a depth of 0.0 Å for La and 1.8 Å for Mg", "note": "The lattice lengths are the unstrained crystal's, and the bare levels the strained film's.", "bare_work_function_eV": 2.51}, "fit": "6 cells of LaMg(100) on 2 of HfO₂(111), with [010] along [10-1], in 97.4 Å² and 204 atoms; the film is strained by +3.8% and −0.5% in the plane and −2.7% along its normal", "values": {"electron_barrier_eV": 0.96, "hole_barrier_eV": 4.7, "work_of_separation_J_per_m2": 1.36, "shortest_distance_across_A": 2.27, "interface_dipole_eV": -0.85}, "standard_errors": {}, "definitions": {"electron_barrier_eV": "The substrate's conduction edge less the Fermi level.", "hole_barrier_eV": "The Fermi level less the substrate's valence edge.", "work_of_separation_J_per_m2": "The energy to part the interface into two relaxed slabs, with the film still strained.", "shortest_distance_across_A": "The shortest distance between an atom of the substrate and one of the film.", "interface_dipole_eV": "How far joining raises the film's levels against the substrate's, from where a common vacuum level puts them."}, "search": ["the learned potential PET-MAD, with D3's dispersion, relaxed 32 placings of 2 pairs of endings, and has a work of separation of 1.36 J/m² for this one", "HfO₂ ends, before relaxing and in one cell of its face, in O₂, O₂ at 0.6 Å, Hf₃ at 1.1 Å, Hf at 1.3 Å", "LaMg ends, before relaxing and in one cell of its face, in La, Mg at 2.0 Å"], "other_endings": ["in the same DFT with LaMg ending in Mg, La at 2.0 Å, which ranks 0.28 J/m² behind: electron barrier 1.12 eV, hole barrier 4.54 eV, dipole +0.02 eV and work of separation 1.08 J/m², with a bare work function of 3.54 eV for LaMg and Mg–O nearest across (its joined cell's furthest atom, of La, moved 1.24 Å; less sure, for a rearranged joined cell and a slab that may have changed form)"], "bonding": "shortest distance across 2.27 Å (La–O, the film's atom first); contacts within 1.17 times their covalent radii and 0.7 Å of both atoms' shortest: La–O 8.2 per nm² at 2.27–2.67 Å, La–Hf 1.0 per nm² at 3.37 Å", "structure": {"cell_A": [[4.178, 6.707, 0.0], [-10.337, 6.707, 0.0], [0.0, 0.0, 44.8]], "symbols": "O O O O Hf Hf Hf Hf O O O O O O O O Hf Hf Hf Hf O O O O O O O O Hf Hf Hf Hf O O O O O O O O Hf Hf Hf Hf O O O O O O O O Hf Hf Hf Hf O O O O O O O O Hf Hf Hf Hf O O O O O O O O Hf Hf Hf Hf O O O O O O O O Hf Hf Hf Hf O O O O O O O O Hf Hf Hf Hf O O O O O O O O Hf Hf Hf Hf O O O O O O O O Hf Hf Hf Hf O O O O O O O O Hf Hf Hf Hf O O O O O O O O Hf Hf Hf Hf O O O O O O O O Hf Hf Hf Hf O O O O Mg La Mg La Mg La Mg La Mg La Mg La Mg La Mg La Mg La Mg La Mg La Mg La Mg La Mg La Mg La Mg La Mg La Mg La", "substrate_atoms": 168, "positions_from_the_learned_potential_A": [[-4.29, 8.12, 7.04], [-7.19, 8.81, 7.3], [-2.01, 6.27, 7.35], [1.47, 5.43, 7.55], [3.31, 6.42, 7.98], [-7.52, 6.84, 8.05], [-5.31, 9.34, 8.23], [1.73, 3.39, 8.31], [-6.69, 10.98, 8.64], [-0.32, 3.4, 8.68], [-5.61, 7.57, 9.16], [-8.55, 8.25, 9.29], [-0.54, 5.86, 9.82], [3.81, 6.52, 10.02], [1.66, 4.09, 10.24], [-5.29, 9.81, 10.44], [-0.35, 4.08, 10.76], [-6.78, 11.27, 10.88], [-8.84, 7.26, 11.03], [-4.97, 7.73, 11.15], [-0.0, 2.0, 11.47], [-6.95, 7.68, 11.67], [-1.89, 5.28, 11.88], [2.54, 5.98, 12.13], [-7.28, 10.24, 12.59], [0.25, 4.25, 12.85], [-5.04, 8.6, 13.08], [-8.91, 7.53, 13.26], [-7.01, 8.5, 13.62], [-0.06, 2.28, 13.7], [2.09, 4.95, 13.85], [-1.29, 5.45, 13.93], [0.61, 6.42, 14.3], [-6.34, 12.05, 14.48], [1.79, 2.99, 14.71], [-1.02, 3.71, 14.96], [-0.51, 1.23, 15.4], [-6.41, 8.66, 15.66], [-1.35, 6.31, 15.89], [2.04, 5.24, 16.07], [-6.4, 12.91, 16.43], [0.55, 6.7, 16.51], [-4.56, 9.37, 16.66], [-7.94, 9.86, 16.75], [-6.05, 10.83, 17.11], [0.42, 3.05, 17.29], [-4.86, 7.41, 17.52], [-7.68, 8.12, 17.78], [0.09, 5.65, 18.21], [-2.72, 6.36, 18.47], [2.33, 4.02, 18.7], [-4.62, 9.65, 18.88], [0.36, 3.91, 19.24], [-6.11, 11.11, 19.32], [-8.13, 7.07, 19.47], [-4.26, 7.56, 19.56], [0.72, 1.83, 19.92], [-6.23, 7.46, 20.1], [-1.18, 5.11, 20.33], [3.27, 5.83, 20.59], [-6.56, 10.09, 21.05], [0.95, 4.06, 21.31], [-4.31, 8.38, 21.56], [-8.2, 7.34, 21.73], [-6.3, 8.34, 22.0], [0.65, 2.1, 22.11], [2.79, 4.8, 22.26], [-0.61, 5.24, 22.36], [1.23, 6.22, 22.76], [-5.65, 11.88, 22.96], [-7.86, 9.54, 23.13], [-0.35, 3.49, 23.38], [0.3, 1.06, 23.88], [-5.67, 8.53, 24.04], [-0.63, 5.92, 24.68], [2.68, 5.05, 24.53], [-2.68, 6.01, 24.93], [1.25, 6.59, 24.91], [-0.72, 2.43, 25.09], [-7.25, 9.71, 25.08], [-5.45, 10.63, 25.68], [1.14, 2.91, 25.9], [-4.19, 7.26, 25.94], [-6.91, 7.99, 26.19], [-1.21, 1.41, 7.04], [0.07, 8.81, 7.3], [-9.27, 6.27, 7.35], [-5.79, 5.43, 7.55], [-3.95, 6.42, 7.98], [-0.26, 6.84, 8.05], [-2.23, 2.63, 8.23], [-1.34, 10.1, 8.31], [-3.61, 4.27, 8.64], [-3.4, 10.11, 8.68], [1.65, 7.57, 9.16], [-1.29, 8.25, 9.29], [-7.8, 5.86, 9.82], [-3.44, 6.52, 10.02], [-5.6, 4.09, 10.24], [-2.21, 3.1, 10.44], [-3.43, 10.79, 10.76], [-3.7, 4.56, 10.88], [-1.58, 7.26, 11.03], [2.29, 7.73, 11.15], [-3.08, 8.71, 11.47], [0.3, 7.68, 11.67], [-4.97, 11.99, 11.88], [-4.71, 5.98, 12.13], [-4.2, 3.53, 12.59], [-2.83, 10.95, 12.85], [-1.96, 1.9, 13.08], [-1.65, 7.53, 13.26], [0.25, 8.5, 13.62], [-3.14, 8.99, 13.7], [-5.16, 4.95, 13.85], [-4.37, 12.15, 13.93], [-6.65, 6.42, 14.3], [-3.26, 5.34, 14.48], [-1.29, 9.7, 14.71], [-4.1, 10.42, 14.96], [-3.59, 7.94, 15.4], [0.85, 8.66, 15.66], [-8.61, 6.31, 15.89], [-5.22, 5.24, 16.07], [-3.32, 6.2, 16.43], [-6.71, 6.7, 16.51], [-1.48, 2.66, 16.66], [-0.69, 9.86, 16.75], [-2.97, 4.12, 17.11], [-2.66, 9.75, 17.29], [2.4, 7.41, 17.52], [-0.42, 8.12, 17.78], [-7.17, 5.65, 18.21], [-5.8, 13.07, 18.47], [-4.93, 4.02, 18.7], [-1.54, 2.94, 18.88], [-2.72, 10.62, 19.24], [-3.03, 4.4, 19.32], [-0.88, 7.07, 19.47], [-1.18, 0.86, 19.56], [-2.36, 8.53, 19.92], [1.03, 7.46, 20.1], [-4.26, 11.82, 20.33], [-3.99, 5.83, 20.59], [-3.47, 3.38, 21.07], [-2.12, 10.77, 21.34], [-1.24, 1.65, 21.55], [-0.95, 7.34, 21.76], [0.95, 8.32, 22.01], [-2.44, 8.81, 22.16], [-4.46, 4.8, 22.27], [-7.86, 5.26, 22.38], [-5.97, 6.26, 22.74], [-2.57, 5.22, 22.98], [-0.57, 9.54, 23.17], [-3.41, 10.23, 23.44], [-2.75, 7.82, 23.97], [-2.61, 1.76, 24.05], [-7.87, 6.01, 24.49], [-4.6, 5.07, 24.59], [-5.74, 12.73, 24.89], [-5.99, 6.67, 24.85], [-3.77, 9.24, 25.19], [-4.13, 2.97, 25.13], [-2.31, 3.88, 25.6], [-1.9, 9.73, 25.92], [3.09, 7.2, 25.96], [0.38, 8.02, 26.25], [-1.44, 7.0, 37.76], [-4.21, 6.44, 35.84], [-1.44, 7.0, 33.91], [-4.18, 6.36, 32.0], [-1.34, 6.89, 30.05], [-4.23, 6.81, 28.27], [2.0, 4.76, 37.76], [-0.77, 4.21, 35.84], [2.0, 4.77, 33.91], [-0.73, 4.25, 32.07], [1.9, 4.66, 29.99], [-0.76, 4.63, 27.6], [-4.89, 9.23, 37.76], [-7.66, 8.68, 35.84], [-4.89, 9.24, 33.91], [-7.64, 8.69, 32.08], [-4.94, 9.18, 30.31], [-8.42, 8.37, 27.91], [-3.53, 3.64, 37.76], [-2.12, 9.8, 35.84], [-3.53, 3.65, 33.91], [-2.09, 9.76, 31.93], [-3.3, 3.75, 29.99], [-1.96, 9.78, 28.31], [-0.09, 1.41, 37.76], [1.32, 7.56, 35.84], [-0.09, 1.41, 33.91], [1.26, 7.56, 32.05], [-0.14, 1.53, 30.35], [1.76, 7.63, 28.09], [-6.98, 5.88, 37.76], [-5.57, 12.03, 35.84], [-6.98, 5.89, 33.91], [-5.62, 12.08, 31.98], [-7.04, 5.89, 30.07], [-5.53, 11.32, 28.09]], "relaxed_positions_A": [[-4.29, 8.12, 7.04], [-7.19, 8.81, 7.3], [-2.01, 6.27, 7.35], [1.47, 5.43, 7.55], [3.31, 6.42, 7.98], [-7.52, 6.84, 8.05], [-5.31, 9.34, 8.23], [1.73, 3.39, 8.31], [-6.69, 10.98, 8.64], [-0.32, 3.4, 8.68], [-5.61, 7.57, 9.16], [-8.55, 8.25, 9.29], [-0.54, 5.86, 9.82], [3.81, 6.52, 10.02], [1.66, 4.09, 10.24], [-5.29, 9.81, 10.44], [-0.35, 4.08, 10.76], [-6.78, 11.27, 10.88], [-8.84, 7.26, 11.03], [-4.97, 7.73, 11.15], [-0.0, 2.0, 11.47], [-6.95, 7.68, 11.67], [-1.89, 5.28, 11.88], [2.54, 5.98, 12.13], [-7.28, 10.24, 12.59], [0.25, 4.25, 12.85], [-5.04, 8.6, 13.08], [-8.91, 7.53, 13.26], [-7.01, 8.5, 13.62], [-0.06, 2.28, 13.7], [2.09, 4.95, 13.85], [-1.29, 5.45, 13.93], [0.61, 6.42, 14.3], [-6.34, 12.05, 14.48], [1.79, 2.99, 14.71], [-1.02, 3.71, 14.96], [-0.51, 1.23, 15.4], [-6.41, 8.66, 15.66], [-1.35, 6.31, 15.89], [2.04, 5.24, 16.07], [-6.4, 12.91, 16.43], [0.55, 6.7, 16.51], [-4.56, 9.37, 16.66], [-7.94, 9.86, 16.75], [-6.05, 10.83, 17.11], [0.42, 3.05, 17.29], [-4.86, 7.41, 17.52], [-7.68, 8.12, 17.78], [0.09, 5.65, 18.21], [-2.72, 6.36, 18.47], [2.33, 4.02, 18.7], [-4.62, 9.65, 18.88], [0.36, 3.91, 19.24], [-6.11, 11.11, 19.32], [-8.13, 7.07, 19.47], [-4.26, 7.56, 19.56], [0.72, 1.83, 19.92], [-6.23, 7.46, 20.1], [-1.18, 5.11, 20.33], [3.27, 5.83, 20.59], [-6.58, 10.06, 21.01], [0.96, 4.07, 21.27], [-4.32, 8.43, 21.52], [-8.19, 7.34, 21.69], [-6.29, 8.32, 22.04], [0.65, 2.1, 22.11], [2.79, 4.78, 22.26], [-0.61, 5.26, 22.4], [1.28, 6.24, 22.71], [-5.64, 11.82, 22.94], [-7.84, 9.52, 23.11], [-0.27, 3.52, 23.38], [0.24, 1.03, 23.79], [-5.69, 8.5, 24.06], [-0.62, 6.02, 24.48], [2.68, 5.05, 24.48], [-2.66, 6.0, 24.94], [1.28, 6.6, 24.85], [-0.71, 2.43, 25.08], [-7.25, 9.73, 25.09], [-5.45, 10.67, 25.63], [1.14, 2.81, 25.85], [-4.16, 7.24, 25.93], [-6.85, 8.08, 26.22], [-1.21, 1.41, 7.04], [0.07, 8.81, 7.3], [-9.27, 6.27, 7.35], [-5.79, 5.43, 7.55], [-3.95, 6.42, 7.98], [-0.26, 6.84, 8.05], [-2.23, 2.63, 8.23], [-1.34, 10.1, 8.31], [-3.61, 4.27, 8.64], [-3.4, 10.11, 8.68], [1.65, 7.57, 9.16], [-1.29, 8.25, 9.29], [-7.8, 5.86, 9.82], [-3.44, 6.52, 10.02], [-5.6, 4.09, 10.24], [-2.21, 3.1, 10.44], [-3.43, 10.79, 10.76], [-3.7, 4.56, 10.88], [-1.58, 7.26, 11.03], [2.29, 7.73, 11.15], [-3.08, 8.71, 11.47], [0.3, 7.68, 11.67], [-4.97, 11.99, 11.88], [-4.71, 5.98, 12.13], [-4.2, 3.53, 12.59], [-2.83, 10.95, 12.85], [-1.96, 1.9, 13.08], [-1.65, 7.53, 13.26], [0.25, 8.5, 13.62], [-3.14, 8.99, 13.7], [-5.16, 4.95, 13.85], [-4.37, 12.15, 13.93], [-6.65, 6.42, 14.3], [-3.26, 5.34, 14.48], [-1.29, 9.7, 14.71], [-4.1, 10.42, 14.96], [-3.59, 7.94, 15.4], [0.85, 8.66, 15.66], [-8.61, 6.31, 15.89], [-5.22, 5.24, 16.07], [-3.32, 6.2, 16.43], [-6.71, 6.7, 16.51], [-1.48, 2.66, 16.66], [-0.69, 9.86, 16.75], [-2.97, 4.12, 17.11], [-2.66, 9.75, 17.29], [2.4, 7.41, 17.52], [-0.42, 8.12, 17.78], [-7.17, 5.65, 18.21], [-5.8, 13.07, 18.47], [-4.93, 4.02, 18.7], [-1.54, 2.94, 18.88], [-2.72, 10.62, 19.24], [-3.03, 4.4, 19.32], [-0.88, 7.07, 19.47], [-1.18, 0.86, 19.56], [-2.36, 8.53, 19.92], [1.03, 7.46, 20.1], [-4.26, 11.82, 20.33], [-3.99, 5.83, 20.59], [-3.5, 3.37, 21.02], [-2.13, 10.78, 21.3], [-1.25, 1.73, 21.49], [-0.94, 7.35, 21.71], [0.95, 8.34, 22.02], [-2.43, 8.81, 22.19], [-4.47, 4.8, 22.3], [-7.85, 5.26, 22.4], [-5.95, 6.25, 22.75], [-2.57, 5.17, 22.94], [-0.56, 9.55, 23.17], [-3.37, 10.25, 23.46], [-2.8, 7.78, 23.91], [-2.6, 1.77, 24.01], [-7.9, 6.12, 24.39], [-4.55, 5.07, 24.56], [-5.74, 12.73, 24.9], [-6.03, 6.62, 24.97], [-3.82, 9.22, 25.18], [-4.12, 2.99, 25.19], [-2.18, 3.89, 25.51], [-1.91, 9.62, 25.85], [3.06, 7.21, 25.89], [0.43, 7.98, 26.2], [-1.42, 7.01, 37.87], [-4.19, 6.45, 35.95], [-1.42, 7.02, 34.02], [-4.12, 6.39, 32.11], [-1.33, 7.02, 30.1], [-4.22, 6.69, 28.21], [2.03, 4.77, 37.87], [-0.74, 4.22, 35.95], [2.03, 4.78, 34.02], [-0.74, 4.27, 32.09], [1.97, 4.61, 30.02], [-0.84, 4.48, 27.75], [-4.86, 9.25, 37.87], [-7.63, 8.69, 35.95], [-4.86, 9.25, 34.02], [-7.62, 8.71, 32.15], [-4.92, 9.13, 30.32], [-8.34, 8.28, 27.92], [-3.5, 3.66, 37.87], [-2.1, 9.81, 35.95], [-3.51, 3.66, 34.02], [-2.1, 9.8, 32.04], [-3.4, 3.67, 30.08], [-2.01, 9.94, 28.19], [-0.06, 1.42, 37.87], [1.35, 7.57, 35.95], [-0.06, 1.43, 34.02], [1.31, 7.55, 32.12], [-0.12, 1.57, 30.36], [1.72, 7.6, 28.07], [-6.95, 5.89, 37.87], [-5.54, 12.04, 35.95], [-6.95, 5.9, 34.02], [-5.58, 12.09, 32.02], [-6.95, 5.94, 30.23], [-5.39, 11.34, 28.04]], "largest_force_eV_per_A": 0.071}, "run_times": ["structure search with the learned potential PET-MAD and D3 (204 atoms): 350 s on 16 vCPUs (Intel Xeon).", "r²SCAN+rVV10 potentials and edges of a bulk crystal in our DFT code (12 atoms): 13 s on 16 vCPUs (AMD EPYC).", "HSE06 band edges of a bulk crystal in our DFT code (12 atoms): 9 s on 16 vCPUs (AMD EPYC).", "r²SCAN+rVV10 relaxation of a slab in our DFT code, 2 runs (168 to 204 atoms): 447 to 1,430 s each on 16 vCPUs (Intel Xeon).", "r²SCAN+rVV10 single point of a slab in our DFT code (204 atoms): 371 s on 60 vCPUs (Intel Xeon).", "r²SCAN+rVV10 single point of a slab in our DFT code (168 atoms): 361 s on 16 vCPUs (AMD EPYC).", "r²SCAN+rVV10 relaxation of a slab in our DFT code, 4 runs (36 to 204 atoms): 110 to 10,405 s each on 16 vCPUs (AMD EPYC).", "r²SCAN+rVV10 single point of a slab in our DFT code, 2 runs (36 atoms): 175 to 231 s each on 16 vCPUs (Intel Xeon).", "r²SCAN+rVV10 single point of a slab in our DFT code (204 atoms): 2,393 s on 60 vCPUs (Intel Xeon)."]}